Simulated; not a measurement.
{"property": "local vibrational modes of a defect", "host": "monoclinic HfO₂", "formula": "HfO2", "defect": "Si on a site of Hf paired with a vacancy of O", "symbol": "Si_Hf–v_O", "charge": "-1", "space_group_of_the_host": "P2_1/c", "series": ["Local modes of Si on a site of Hf paired with another defect, in monoclinic HfO₂", "Local modes of Si_Hf–v_O in monoclinic HfO₂, by charge", "Local modes of Si_Hf–v_O(-1) across hosts"], "method": "Every value is calculated by DFT, and not measured, in the plane-wave PAW program VASP 6.6.1, and is in the meta-GGA r²SCAN unless it's under another method's name. The cell has 96 sites, on the lattice of r²SCAN in our DFT code, with one mean-value k-point, a cutoff of 500 eV and the PAW files Hf_sv_GW, O_GW_new and Si. Its charge has a uniform background, and its forces no correction for that. Each run began with a rough one in PBEsol, from neutral atoms, whose mismatch in charge can set off a BRMIX warning there. The form and spin that it starts from were the lowest at this charge in HSE06, in a search of many sites, shapes and spins in our DFT code, on an earlier build, in which this charge is stable for some Fermi levels. That leaves out states whose carrier spreads into the host's bands. Such a search misses a lower form in about 4% of cases. r²SCAN relaxed that start, and moved the light atom (Si#1) by ±0.02 Å along three axes. The other force constants began as the perfect supercell's in r²SCAN, with guessed springs for new bonds. Those that a local mode needs were then calculated, by further moves along it, until at least 95% of it lay along calculated moves. That analysis is by our own code. To compare methods, the screened hybrid HSE06 and the GGAs PBEsol and RPBE were each set to relax the defect in that cell, and to move one light atom there along its stiffest axis. All keep that one lattice. Each method's own would change its values. There is no dispersion term, spin–orbit coupling, temperature or zero-point expansion of the lattice.", "lab_check": "For modes of heavier atoms, r²SCAN passed a check against 45 measured lines in semiconductors, with none in an oxide. It found no mode for one. Its harmonic values of the rest were 2.0% off on average and 9% at worst, and its changes between defects in one host were 8% off, with the right sign in 269 of the 270 that were over 3%. HSE06 was about 2% off, and PBEsol and RPBE 3 to 4% too low. Over both H and heavier atoms, 45 isotope shifts were 4.6% off. Most of the measured lines were read in abstracts, reviews and tables, and no mode in a gap of the host's bands was among them.", "known_error": "In 95 defects in oxides, nitrides and other crystals with wide gaps, a cell of about twice this size changed local modes by 0.5% on average and 2.6% at most, but for one that relaxed otherwise. A 2×2×2 k-mesh changed those of about 120 defects by 0.2% on average and 3% at most. Harder PAW files at 950 eV changed 115 defects' modes by 0.5% on average and 7% at most. Moving every atom changed three defects' by at most 0.2%. A mode near a band's edge can count as local in one cell and not in another, and one can be missed if it's weakly localised, above all in a gap, or if it lies mostly on a displaced neighbour. Under 1,000 cm⁻¹ HSE06's values, which come from its forces, are now and then rough. ", "definitions": "A local mode here lies outside the perfect crystal's phonon bands (over 1% above their top, or in a gap and 2.5% clear of them), and has at least 30% of its kinetic energy on the light atoms and their neighbours. The defect's other atoms may have modes of their own, which are given apart, and only where they were calculated and lie over 2% above the bands. The point group is that of the atoms within about 3 Å of the defect, to 0.05 Å. Modes that it makes degenerate are given as one, at their mean, since the cell's shape and its k-points can split them, and can lower the point group too. Wavenumbers are harmonic unless they're called anharmonic, and are for each element's commonest isotope. Whether a mode shows in infrared absorption or Raman scattering isn't calculated. A light atom's force constants and own wavenumbers are with every other atom held, along its three principal axes, and aren't lines of a spectrum. Its quartiles are those of the wavenumbers among which its kinetic energy along that axis is shared once all atoms move. Inside the host's bands these are rough, since they rest mostly on the perfect crystal's force constants, and are no sharp lines. A small v is a vacancy.", "structure_in_r²SCAN": {"shape": "One Si lies 0.84 Å from a 7-fold site of Hf, with 2 O at 1.70 to 1.74 Å and 1 Hf at 2.75 Å. A 3-fold site of O is empty, 1.41 Å from the Si.", "point_group": "C1", "atoms_Å": {"Si#1": "0.000 0.000 0.000", "O#2": "0.417 1.410 -0.850", "O#3": "-0.020 0.657 1.609", "Hf#4": "1.703 -0.421 2.117"}, "largest_force_left_eV/Å": 0.005}, "electrons_in_r²SCAN": {"net_spin_μB": 1, "moments_in_the_atoms'_spheres_μB": {"Si#1": 0.26, "Hf#4": 0.16}, "least_gap_within_one_spin_at_the_k_point_eV": 1.59, "energies_of_other_net_spins_above_it_unrelaxed_eV": {"3 μB": 3.53}}, "top_of_the_host's_phonon_bands_in_r²SCAN": "820 cm⁻¹, from the force constants of a perfect cell of 144 sites. Those lack the long-range field of the longest longitudinal optical waves, which may lie higher, or in a gap. Without that field a gap among the optical bands can also close, and a mode in it then isn't listed.", "local_modes": "In r²SCAN none was found about Si#1, whose motion is shared among the host's own modes, or only weakly localised.", "light_atoms_in_r²SCAN": [{"atom": "Si#1", "neighbours_Å": {"O#2": 1.698, "O#3": 1.738, "Hf#4": 2.75}, "principal_axes": [{"axis": "-0.10 -0.67 0.74", "force_constant_eV/Å²": 23.5, "own_wavenumber_cm⁻¹": 478, "quartiles_cm⁻¹": [280, 380, 590]}, {"axis": "0.13 0.72 0.68", "force_constant_eV/Å²": 18.2, "own_wavenumber_cm⁻¹": 421, "quartiles_cm⁻¹": [290, 350, 420]}, {"axis": "0.99 -0.17 -0.02", "force_constant_eV/Å²": 7.14, "own_wavenumber_cm⁻¹": 263, "quartiles_cm⁻¹": [210, 270, 290]}]}], "own_wavenumber_of_Si#1_along_its_stiffest_axis": {"by_method_cm⁻¹": {"r²SCAN": 478, "HSE06": 482, "PBEsol": 447, "RPBE": 449}, "methods'_range_as_%_of_their_mean": 7.6}, "bonds_by_method_Å": {"mean from Si#1 to O#2 and O#3": {"r²SCAN": 1.718, "HSE06": 1.714, "PBEsol": 1.737, "RPBE": 1.739}}, "host_crystal": {"primitive_cell_Å": ["5.1136 0.0000 -0.0068", "0.0000 5.1816 0.0000", "-0.8647 0.0000 5.2237"], "supercell_matrices": {"96 sites": [[0, 0, -2], [2, 0, 1], [-1, -2, 0]]}}, "run_times": ["r²SCAN relaxation, force constants and local modes, in VASP, in the small cell (95 atoms): 3,392 s on 32 vCPUs (Intel Xeon).", "HSE06 relaxation and displacements, in VASP, in the small cell (95 atoms): 11,636 s on 32 vCPUs (Intel Xeon).", "PBEsol relaxation and displacements, in VASP, in the small cell (95 atoms): 1,060 s on 32 vCPUs (Intel Xeon).", "RPBE relaxation and displacements, in VASP, in the small cell (95 atoms): 1,230 s on 32 vCPUs (AMD EPYC).", "r²SCAN single point at another spin, in VASP, in the small cell (95 atoms): 144 s on 32 vCPUs (Intel Xeon)."]}